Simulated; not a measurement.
{"material": "C2/m Hf₂Te(100) on I4₁/amd CaCrO₄(101)", "family": "metals on semiconductors and insulators", "design": {"substrate": "CaCrO4", "film": "Hf2Te", "fit": 1}, "method": "One abrupt interface between two stoichiometric slabs in vacuum, at 0 K, with the film strained to the substrate. Indices are on the axes of each space group's standard setting. Each crystal was relaxed beforehand in r²SCAN+rVV10 in VASP. The learned potential PET-MAD ranked its faces and endings, and with D3 chose the arrangement, and but for magnetic metals and some other magnets set the film's thinning and inner displacements and each slab's far face, which DFT holds as they are. r²SCAN+rVV10 in our DFT code (PAW, 480 eV, dipole correction) relaxed up to 6 Å on each side of the interface, and the same atoms of each slab alone, for up to three pairs of endings. The values are those of the pair with the highest work of separation less the cost of its two cuts, which is the potential's less what the bare slabs gain in DFT. Band edges are those of the unstrained bulk crystals in HSE06, plus any spin–orbit shift from r²SCAN in VASP, lined up by the atoms' potentials in each slab's middle, and followed to the interface along any field there.", "check_against_measurements": {"summary": "The barriers were compared with published measurements on 249 pairs, whatever face was measured and with a pair's two barriers related by its measured gap, and were 0.45 eV off for electrons and 0.53 for holes (root mean square), with the largest misses on wide gaps. Their differences between two substrates under one metal beat predicting none, though for electrons only narrowly without the gaps of over 5 eV, but those between two metals on one substrate didn't: they were 0.44 eV off against 0.38, though 70% of those measured at 0.2 eV or more had the right sign. The works were compared with those of 62 pairs, mostly from liquid drops on ceramics or glass and then raised by 28% (the median by which the solid metals' calculated surface energies exceed their liquids' measured surface tensions), and were 0.76 J/m² too high on average, most of all on nitrides, SiC and diamond, and their differences were worse than predicting none (1.04 against 0.54 J/m²). The dipole is unchecked. Where two metals' barriers were calculated to differ by 0.65 eV or more, the measured difference was typically a third of that, so a ranking of metals is the calculation's, and may not hold in real contacts. The 25 electron barriers that were calculated at 0.6 eV or less, with 1.5 eV or more for holes, were 0.5 eV too low on average. About a fifth of the library was added after this comparison: most of its magnets, ordered alloys and semimetals, every crystal of over 24 atoms, and those with Pr, Nd or a noble gas. Eleven electron barriers with those metals, seven of them Cr's, were then 0.77 eV off, or 0.43 without Cr on BN, which was 2.2 eV too low. Three more were stopped unfinished.", "properties": {"electron barrier": {"bar": "missed, with an error in a change of substrate of 0.63 eV, against a bar of 0.40 and 1.31 for predicting no change", "least_change_taken_as_resolved": "0.65 eV"}, "hole barrier": {"bar": "missed, with an error in a change of substrate of 0.80 eV, against a bar of 0.40 and 1.71 for predicting no change", "least_change_taken_as_resolved": "0.8 eV"}}, "failed": {"a barrier's change between two metals on one substrate": "an error of 0.44 eV, against a bar of 0.40 and 0.38 for predicting no change", "work of separation": "an error in a change of 1.04 J/m², against a bar of 0.45 and 0.54 for predicting no change"}}, "known_limit": "Against measurements of liquid metals on crystals with a gap, this method's works of separation did worse than predicting no change. They are those of ideal, clean faces, and can be many times the measured ones, above all on diamond, SiC and nitrides. Our DFT code often warns that a k-mesh, which is shifted off Γ, lacks the crystal's symmetry. For 107 bulk crystals with that warning, the HSE06 gaps were within 0.1 eV of VASP's. Its effect on the slabs is untested.", "warnings": ["Nothing tests how far the two crystals would react in time, or whether this interface could be grown. Other faces, endings or oxygen contents can give very different values."], "caution": "Some of these results are doubtful; see the notes after them.", "substrate": {"formula": "CaCrO4", "space_group": "I4_1/amd", "lattice_lengths_A": [7.217, 7.217, 6.256], "face": "(101)", "cells_in_the_ending": 1, "outer_planes_before_relaxing": "Ca, O₂ at 0.4 Å, O at 0.7 Å, CrO at 1.1 Å", "on_the_relaxed_bare_face": "each element's outermost atom lies at a depth of 0.0 Å for O, 0.0 Å for Ca and 0.7 Å for Cr", "hse06_gap_eV": 3.56, "r2scan_rvv10_gap_without_spin_orbit_coupling_eV": 2.47, "spin_orbit_coupling_included": false, "bare_ionisation_energy_eV": 6.81, "bare_electron_affinity_eV": 3.25}, "film": {"formula": "Hf2Te", "space_group": "C2/m", "lattice_lengths_A": [15.157, 3.735, 10.036], "face": "(100)", "cells_in_the_ending": 1, "outer_planes_before_relaxing": "Hf₂Te, Te at 0.8 Å, Hf at 2.1 Å, Hf₂ at 2.5 Å", "on_the_relaxed_bare_face": "each element's outermost atom lies at a depth of 0.0 Å for Te and 0.3 Å for Hf", "note": "The lattice lengths are the unstrained crystal's, and the bare levels the strained film's.", "bare_work_function_eV": 4.17}, "fit": "2 cells of Hf₂Te(100) on 2 of CaCrO₄(101), with [010] along [010], in 68.9 Å² and 144 atoms; the film is strained by −3.4% and −4.8% in the plane and +2.6% along its normal", "values": {"electron_barrier_eV": 0.23, "hole_barrier_eV": 3.33, "work_of_separation_J_per_m2": 2.42, "shortest_distance_across_A": 2.0, "interface_dipole_eV": 0.69}, "standard_errors": {"electron_barrier_eV": 0.2, "hole_barrier_eV": 0.2, "interface_dipole_eV": 0.2}, "definitions": {"electron_barrier_eV": "The substrate's conduction edge less the Fermi level.", "hole_barrier_eV": "The Fermi level less the substrate's valence edge.", "work_of_separation_J_per_m2": "The energy to part the interface into two relaxed slabs, with the film still strained.", "shortest_distance_across_A": "The shortest distance between an atom of the substrate and one of the film.", "interface_dipole_eV": "How far joining raises the film's levels against the substrate's, from where a common vacuum level puts them.", "standard_errors": "Rough allowances for tied endings, a field in a slab, charge in r²SCAN's bands or a semimetal's gap on the k-mesh. They aren't statistical, and leave out the method's own error."}, "search": ["the learned potential PET-MAD, with D3's dispersion, relaxed 32 placings of 2 pairs of endings, and has a work of separation of 2.42 J/m² for this one", "CaCrO₄ ends, before relaxing and in one cell of its face, in Ca, O₂ at 0.4 Å, O at 0.7 Å, CrO at 1.1 Å", "Hf₂Te ends, before relaxing and in one cell of its face, in Hf₂Te, Te at 0.8 Å, Hf at 2.1 Å, Hf₂ at 2.5 Å"], "other_endings": ["in the same DFT with CaCrO₄ ending in O, CrO at 1.7 Å, O₂ at 2.4 Å, Ca at 2.8 Å, which ranks 0.88 J/m² behind: electron barrier 0.24 eV, hole barrier 3.32 eV, dipole −2.24 eV and work of separation 1.60 J/m², with a bare ionisation energy of 9.73 eV for CaCrO₄ and Hf–O nearest across (its joined cell's furthest atom, of O, moved 1.01 Å; less sure, for charge in r²SCAN's own bands)"], "bonding": "shortest distance across 2.00 Å (Hf–O, the film's atom first); contacts within 1.17 times their covalent radii and 0.7 Å of both atoms' shortest: Hf–O 13.1 per nm² at 2.00–2.17 Å, Te–Ca 4.4 per nm² at 3.18–3.65 Å", "structure": {"cell_A": [[-4.351, 5.758, 0.0], [-7.62, -5.758, 0.0], [0.0, 0.0, 46.08]], "symbols": "Ca O O O O Cr Cr O O O O Ca Ca O O O O Cr Cr O O O O Ca Ca O O O O Cr Cr O O O O Ca Ca O O O O Cr Cr O O O O Ca Ca O O O O Cr Cr O O O O Ca Ca O O O O Cr Cr O O O O Ca Ca O O O O Cr Cr O O O O Ca Ca O O O O Cr Cr O O O O Ca Te Hf Hf Te Hf Hf Hf Hf Te Hf Hf Te Te Hf Hf Te Hf Hf Hf Hf Te Hf Hf Te Te Hf Hf Te Hf Hf Hf Hf Te Hf Hf Te Te Hf Hf Te Hf Hf Hf Hf Te Hf Hf Te", "substrate_atoms": 96, "positions_from_the_learned_potential_A": [[-5.15, 0.63, 6.91], [-8.47, -3.54, 6.88], [-10.09, -1.42, 6.88], [-7.01, -0.76, 7.4], [-3.44, 1.91, 7.54], [-9.74, -2.83, 7.61], [-6.8, -0.61, 8.99], [-5.47, 0.39, 9.13], [-9.48, -2.63, 9.22], [-2.13, 0.03, 9.72], [-4.91, 3.7, 9.71], [-3.76, 1.68, 10.1], [-8.45, -1.86, 11.28], [-10.1, -0.23, 11.71], [-7.33, -3.9, 11.71], [-2.7, 2.48, 12.03], [-6.75, -0.58, 12.37], [-5.43, 0.42, 12.47], [-2.44, 2.68, 13.65], [-8.74, -2.08, 13.75], [-5.17, 0.62, 14.09], [-3.76, 3.33, 14.41], [-2.18, 1.24, 14.41], [-7.07, -0.82, 14.83], [-4.07, 1.44, 16.02], [-7.39, -2.7, 16.43], [-8.96, -0.61, 16.43], [-5.97, 0.01, 16.76], [-2.4, 2.71, 17.1], [-8.7, -2.05, 17.2], [-5.71, 0.21, 18.38], [-4.39, 1.2, 18.47], [-8.44, -1.85, 18.82], [-1.04, 0.86, 19.14], [-3.81, 4.52, 19.14], [-2.68, 2.49, 19.5], [-7.4, -1.13, 20.64], [-3.22, 0.81, 21.36], [-5.23, 2.67, 22.11], [-9.26, -2.68, 21.62], [-5.78, -0.13, 22.18], [-4.57, 1.0, 22.31], [-9.11, -2.7, 23.25], [-7.7, -1.92, 23.58], [-4.26, 1.28, 24.21], [-10.38, -1.96, 24.01], [-1.44, 1.49, 24.03], [-5.51, -2.2, 23.2], [-6.79, -5.12, 6.91], [-6.83, 2.22, 6.88], [-4.1, -1.42, 6.88], [-1.02, -0.76, 7.4], [-9.42, 1.91, 7.54], [-3.75, -2.83, 7.61], [-0.81, -0.61, 8.99], [-11.46, 0.39, 9.13], [-3.49, -2.63, 9.22], [-8.12, 0.03, 9.72], [-6.54, -2.06, 9.71], [-5.39, -4.08, 10.1], [-2.46, -1.86, 11.28], [-4.12, -0.23, 11.71], [-5.69, 1.86, 11.71], [-4.34, -3.28, 12.03], [-0.76, -0.58, 12.37], [-11.42, 0.42, 12.47], [-8.43, 2.68, 13.65], [-7.11, 3.67, 13.75], [-11.16, 0.62, 14.09], [-5.39, -2.43, 14.41], [-8.16, 1.24, 14.41], [-5.43, 4.94, 14.83], [-10.06, 1.44, 16.02], [-5.75, 3.06, 16.43], [-2.98, -0.61, 16.43], [-7.61, -5.75, 16.76], [-4.03, -3.05, 17.1], [-7.07, 3.71, 17.2], [-11.7, 0.21, 18.38], [-10.38, 1.2, 18.47], [-6.81, 3.9, 18.82], [-7.03, 0.86, 19.14], [-5.45, -1.23, 19.14], [-8.68, 2.48, 19.49], [-1.54, -0.82, 20.65], [-9.01, 0.45, 20.9], [-6.19, -3.11, 21.11], [-3.47, -2.33, 21.91], [-11.66, 0.1, 21.69], [-10.31, 1.07, 21.65], [-6.62, 3.16, 23.04], [-1.8, -1.01, 23.72], [-9.96, 1.29, 23.3], [-4.24, -1.36, 25.06], [-6.7, 2.38, 24.72], [-11.63, -0.1, 23.94], [-3.92, 3.29, 39.2], [-6.76, 3.41, 39.09], [-7.46, 0.61, 38.84], [-10.26, 0.76, 38.41], [-4.59, 5.04, 36.99], [-5.44, 2.15, 36.65], [-8.32, 2.23, 36.46], [-9.16, -0.67, 36.13], [-3.51, 3.6, 34.72], [-6.22, 3.81, 34.01], [-6.97, 0.99, 34.02], [-9.82, 1.09, 33.93], [-2.89, 1.83, 31.4], [-5.74, 1.93, 31.32], [-6.49, -0.89, 31.32], [-9.21, -0.68, 30.62], [-3.58, 3.62, 29.19], [-4.31, 0.66, 28.73], [-7.23, 0.84, 28.73], [-10.26, 0.7, 28.36], [-4.74, 5.01, 26.92], [-5.03, 2.31, 25.96], [-8.09, 2.65, 26.2], [-8.57, -0.21, 26.15], [-1.75, 0.41, 39.2], [-4.58, 0.53, 39.09], [-5.29, -2.27, 38.84], [-8.08, -2.12, 38.41], [-2.42, 2.16, 36.99], [-3.26, -0.73, 36.65], [-6.14, -0.65, 36.46], [-6.98, -3.55, 36.13], [-1.34, 0.72, 34.72], [-4.04, 0.93, 34.01], [-4.8, -1.89, 34.02], [-7.65, -1.79, 33.93], [-5.07, 4.71, 31.4], [-3.56, -0.95, 31.32], [-8.67, 1.99, 31.32], [-7.04, -3.57, 30.61], [-1.32, 0.7, 29.23], [-6.61, 3.63, 28.76], [-5.14, -2.15, 28.8], [-8.1, -2.03, 28.38], [-2.39, 2.21, 27.05], [-2.77, 0.17, 25.02], [-5.68, -0.54, 26.34], [-6.6, -3.26, 26.27]], "relaxed_positions_A": [[-5.15, 0.63, 6.91], [-8.47, -3.54, 6.88], [-10.09, -1.42, 6.88], [-7.01, -0.76, 7.4], [-3.44, 1.91, 7.54], [-9.74, -2.83, 7.61], [-6.8, -0.61, 8.99], [-5.47, 0.39, 9.13], [-9.48, -2.63, 9.22], [-2.13, 0.03, 9.72], [-4.91, 3.7, 9.71], [-3.76, 1.68, 10.1], [-8.45, -1.86, 11.28], [-10.1, -0.23, 11.71], [-7.33, -3.9, 11.71], [-2.7, 2.48, 12.03], [-6.75, -0.58, 12.37], [-5.43, 0.42, 12.47], [-2.44, 2.68, 13.65], [-8.74, -2.08, 13.75], [-5.17, 0.62, 14.09], [-3.76, 3.33, 14.41], [-2.18, 1.24, 14.41], [-7.07, -0.82, 14.83], [-4.07, 1.44, 16.02], [-7.39, -2.7, 16.43], [-8.96, -0.61, 16.43], [-5.97, 0.01, 16.76], [-2.4, 2.71, 17.1], [-8.7, -2.05, 17.2], [-5.71, 0.21, 18.38], [-4.39, 1.2, 18.47], [-8.44, -1.85, 18.82], [-1.04, 0.86, 19.14], [-3.81, 4.52, 19.14], [-2.74, 2.48, 19.57], [-7.33, -1.09, 20.64], [-3.28, 0.84, 21.19], [-4.79, 2.88, 21.97], [-9.14, -2.59, 21.5], [-5.67, -0.12, 22.13], [-4.52, 1.08, 22.35], [-8.93, -2.64, 23.12], [-7.49, -1.91, 23.44], [-4.43, 1.5, 24.24], [-10.12, -1.84, 23.91], [-1.33, 1.51, 23.81], [-5.21, -2.16, 23.02], [-6.79, -5.12, 6.91], [-6.83, 2.22, 6.88], [-4.1, -1.42, 6.88], [-1.02, -0.76, 7.4], [-9.42, 1.91, 7.54], [-3.75, -2.83, 7.61], [-0.81, -0.61, 8.99], [-11.46, 0.39, 9.13], [-3.49, -2.63, 9.22], [-8.12, 0.03, 9.72], [-6.54, -2.06, 9.71], [-5.39, -4.08, 10.1], [-2.46, -1.86, 11.28], [-4.12, -0.23, 11.71], [-5.69, 1.86, 11.71], [-4.34, -3.28, 12.03], [-0.76, -0.58, 12.37], [-11.42, 0.42, 12.47], [-8.43, 2.68, 13.65], [-7.11, 3.67, 13.75], [-11.16, 0.62, 14.09], [-5.39, -2.43, 14.41], [-8.16, 1.24, 14.41], [-5.43, 4.94, 14.83], [-10.06, 1.44, 16.02], [-5.75, 3.06, 16.43], [-2.98, -0.61, 16.43], [-7.61, -5.75, 16.76], [-4.03, -3.05, 17.1], [-7.07, 3.71, 17.2], [-11.7, 0.21, 18.38], [-10.38, 1.2, 18.47], [-6.81, 3.9, 18.82], [-7.03, 0.86, 19.14], [-5.45, -1.23, 19.14], [-8.65, 2.46, 19.47], [-1.6, -0.78, 20.74], [-9.0, 0.44, 20.89], [-6.1, -3.08, 21.07], [-3.25, -2.74, 21.81], [-11.65, 0.19, 21.63], [-10.28, 1.1, 21.64], [-6.32, 2.86, 22.87], [-1.74, -1.08, 23.37], [-9.93, 1.29, 23.27], [-4.22, -1.28, 25.01], [-6.74, 2.47, 24.65], [-11.61, -0.2, 23.87], [-4.0, 3.23, 39.16], [-6.84, 3.35, 39.05], [-7.54, 0.56, 38.8], [-10.33, 0.71, 38.36], [-4.67, 4.99, 36.95], [-5.51, 2.09, 36.6], [-8.4, 2.18, 36.41], [-9.24, -0.72, 36.08], [-3.59, 3.55, 34.68], [-6.3, 3.75, 33.97], [-7.05, 0.94, 33.97], [-9.9, 1.04, 33.88], [-2.97, 1.77, 31.36], [-5.82, 1.87, 31.28], [-6.57, -0.94, 31.28], [-9.29, -0.74, 30.56], [-3.64, 3.55, 29.11], [-4.38, 0.59, 28.72], [-7.29, 0.79, 28.67], [-10.32, 0.65, 28.26], [-4.85, 4.97, 26.86], [-5.14, 2.31, 26.0], [-8.13, 2.66, 26.1], [-8.59, -0.21, 26.07], [-1.83, 0.36, 39.16], [-4.66, 0.47, 39.05], [-5.37, -2.32, 38.8], [-8.16, -2.17, 38.36], [-2.49, 2.11, 36.95], [-3.34, -0.78, 36.6], [-6.22, -0.7, 36.41], [-7.06, -3.6, 36.08], [-1.42, 0.67, 34.68], [-4.12, 0.87, 33.97], [-4.88, -1.94, 33.97], [-7.72, -1.84, 33.88], [-5.15, 4.65, 31.36], [-3.64, -1.0, 31.28], [-8.75, 1.94, 31.28], [-7.11, -3.62, 30.56], [-1.4, 0.67, 29.18], [-6.7, 3.61, 28.73], [-5.25, -2.19, 28.74], [-8.22, -2.1, 28.28], [-2.48, 2.04, 26.92], [-2.84, 0.24, 24.39], [-5.7, -0.58, 26.26], [-6.65, -3.29, 26.18]], "largest_force_eV_per_A": 0.08}, "notes_on_the_results": {"warnings": ["The Fermi level has reached r²SCAN's own conduction band, whose carriers hold it back, so the barriers are less sure. The edges are read just behind the relaxed atoms.", "The joined cell has rearranged, moving an atom of Ca in CaCrO₄ by 2.6 Å and an atom of Hf in Hf₂Te by 2.0 Å, and another search could end elsewhere.", "The crystals have begun to react or mix, and the values include that. These atoms have lost at least half of their shortest bonds to their own crystal, and are bonded to the other: 1 O of CaCrO₄ (from Cr to Hf)."]}, "run_times": ["structure search with the learned potential PET-MAD and D3 (144 atoms): 401 s on 16 vCPUs (AMD EPYC).", "r²SCAN+rVV10 potentials and edges of a bulk crystal in our DFT code (12 atoms): 6 s on 16 vCPUs (Intel Xeon).", "HSE06 band edges of a bulk crystal in our DFT code (12 atoms): 11 s on 16 vCPUs (Intel Xeon).", "r²SCAN+rVV10 relaxation of a slab in our DFT code, 5 runs (48 to 144 atoms): 72 to 1,199 s each on 16 vCPUs (AMD EPYC).", "r²SCAN+rVV10 single point of a slab in our DFT code, 4 runs (48 to 144 atoms): 121 to 722 s each on 16 vCPUs (AMD EPYC).", "r²SCAN+rVV10 single point of a slab in our DFT code (144 atoms): 486 s on 60 vCPUs (Intel Xeon)."]}